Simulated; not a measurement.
{"property": "local vibrational modes of a defect", "host": "α-quartz SiO₂", "formula": "SiO2", "defect": "an interstitial C", "symbol": "C_i", "charge": "-1", "space_group_of_the_host": "P3_221", "series": ["Local modes of an interstitial atom in α-quartz SiO₂", "Local modes of C_i in α-quartz SiO₂, by charge", "Local modes of C_i(-1) across hosts"], "method": "Every value is calculated by DFT, and not measured, in the plane-wave PAW program VASP 6.6.1, and is in the meta-GGA r²SCAN unless it's under another method's name. The cell has 72 sites, on the lattice of r²SCAN in our DFT code, with one mean-value k-point, a cutoff of 500 eV and the PAW files C_GW_new, O_GW_new and Si. Its charge has a uniform background, and its forces no correction for that. Each run began with a rough one in PBEsol, from neutral atoms, whose mismatch in charge can set off a BRMIX warning there. The form and spin that it starts from were the lowest at this charge in HSE06, in a search of many sites, shapes and spins in our DFT code, in which this charge is stable for some Fermi levels. That leaves out states whose carrier spreads into the host's bands. Such a search misses a lower form in about 4% of cases. r²SCAN relaxed that start, and moved the light atom (C#1) by ±0.02 Å along three axes. The other force constants began as the perfect supercell's in r²SCAN, with guessed springs for new bonds. Those that a local mode needs were then calculated, by further moves along it, until at least 95% of it lay along calculated moves. That analysis is by our own code. To compare methods, the screened hybrid HSE06 and the GGAs PBEsol and RPBE were each set to relax the defect in that cell, and to move it there along the highest of those modes, up to three (only the highest of a degenerate set), allowing for a small change in their shape. All keep that one lattice. Each method's own would change its values. There is no dispersion term, spin–orbit coupling, temperature or zero-point expansion of the lattice.", "lab_check": "For modes of heavier atoms, r²SCAN passed a check against 45 measured lines in semiconductors, with none in an oxide. It found no mode for one. Its harmonic values of the rest were 2.0% off on average and 9% at worst, and its changes between defects in one host were 8% off, with the right sign in 269 of the 270 that were over 3%. HSE06 was about 2% off, and PBEsol and RPBE 3 to 4% too low. Over both H and heavier atoms, 45 isotope shifts were 4.6% off. Most of the measured lines were read in abstracts, reviews and tables, and no mode in a gap of the host's bands was among them.", "known_error": "In 95 defects in oxides, nitrides and other crystals with wide gaps, a cell of about twice this size changed local modes by 0.5% on average and 2.6% at most, but for one that relaxed otherwise. A 2×2×2 k-mesh changed those of about 120 defects by 0.2% on average and 3% at most. Harder PAW files at 950 eV changed 115 defects' modes by 0.5% on average and 7% at most. Moving every atom changed three defects' by at most 0.2%. A mode near a band's edge can count as local in one cell and not in another, and one can be missed if it's weakly localised, above all in a gap, or if it lies mostly on a displaced neighbour. Under 1,000 cm⁻¹ HSE06's values, which come from its forces, are now and then rough. ", "definitions": "A local mode here lies outside the perfect crystal's phonon bands (over 1% above their top, or in a gap and 2.5% clear of them), and has at least 30% of its kinetic energy on the light atoms and their neighbours. The defect's other atoms may have modes of their own, which are given apart, and only where they were calculated and lie over 2% above the bands. The point group is that of the atoms within about 3 Å of the defect, to 0.05 Å. Modes that it makes degenerate are given as one, at their mean, since the cell's shape and its k-points can split them, and can lower the point group too. Wavenumbers are harmonic unless they're called anharmonic, and are for each element's commonest isotope. Whether a mode shows in infrared absorption or Raman scattering isn't calculated. A light atom's force constants and own wavenumbers are with every other atom held, along its three principal axes, and aren't lines of a spectrum. Its quartiles are those of the wavenumbers among which its kinetic energy along that axis is shared once all atoms move. Inside the host's bands these are rough, since they rest mostly on the perfect crystal's force constants, and are no sharp lines. A small v is a vacancy.", "structure_in_r²SCAN": {"shape": "One O lies between the sites, with 1 C at 1.34 Å, 1 Si at 1.87 Å and 1 O at 2.35 Å. One C lies on a 2-fold site of O, with 1 O at 1.34 Å and 2 Si at 1.81 to 1.82 Å. Those two atoms are 1.34 Å apart.", "point_group": "C1", "atoms_Å": {"C#1": "0.000 0.000 0.000", "O#2": "0.654 0.986 0.639", "Si#3": "-1.058 0.548 -1.365", "Si#4": "0.476 -1.693 0.484", "O#5": "0.441 -2.799 -0.713"}, "largest_force_left_eV/Å": 0.003}, "electrons_in_r²SCAN": {"net_spin_μB": 1, "moments_in_the_atoms'_spheres_μB": {"C#1": 0.34, "O#2": 0.19}, "least_gap_within_one_spin_at_the_k_point_eV": 2.81, "energies_of_other_net_spins_above_it_unrelaxed_eV": {"3 μB": 5.32}}, "top_of_the_host's_phonon_bands_in_r²SCAN": "1226 cm⁻¹, from the force constants of a perfect cell of 144 sites. Those lack the long-range field of the longest longitudinal optical waves, which may lie higher, or in a gap. Without that field a gap among the optical bands can also close, and a mode in it then isn't listed.", "local_modes": [{"r²SCAN_wavenumber_cm⁻¹": 1300, "degeneracy": 1, "lies": "6% above the host's phonon bands", "motion": "It mainly stretches O#2–C#1.", "shares_of_its_kinetic_energy": {"C#1": 0.5, "O#2": 0.39}, "moves_for_a_longest_of_1": {"C#1": "-0.47 -0.73 -0.50", "O#2": "0.33 0.56 0.39", "Si#3": "0.04 -0.04 0.06", "Si#4": "-0.04 0.07 -0.03", "O#5": "0.02 -0.06 -0.04"}, "changes_of_bonds_with_those_moves": {"C#1–O#2": 1.76, "C#1–Si#3": -0.52, "C#1–Si#4": -0.5}, "direction_of_C#1's_move": "60° from the c axis", "isotopes_in_r²SCAN": [{"change": "¹³C in place of ¹²C at C#1", "wavenumber_cm⁻¹": 1275, "shift_cm⁻¹": -24.2}, {"change": "¹⁸O in place of ¹⁶O at O#2", "wavenumber_cm⁻¹": 1273, "shift_cm⁻¹": -27.0}], "by_method_cm⁻¹": {"r²SCAN": 1300, "HSE06": 1362, "PBEsol": 1315, "RPBE": 1284}, "methods'_range_as_%_of_their_mean": 6.0}, {"r²SCAN_wavenumber_cm⁻¹": 1013, "degeneracy": 1, "lies": "in the gap between the host's phonon bands, from 861 to 1062 cm⁻¹", "motion": "C#1 moves to and fro between Si#3 and Si#4, lengthening one distance as it shortens the other: an asymmetric stretch.", "shares_of_its_kinetic_energy": {"C#1": 0.34, "O#5": 0.27, "Si#4": 0.09, "Si#3": 0.06}, "moves_for_a_longest_of_1": {"C#1": "0.46 -0.69 0.56", "Si#3": "-0.12 0.19 -0.15", "Si#4": "-0.06 0.04 -0.33", "O#5": "-0.21 0.56 0.50"}, "changes_of_bonds_with_those_moves": {"C#1–Si#3": 1.14, "C#1–Si#4": -1.05}, "direction_of_C#1's_move": "56° from the c axis", "isotopes_in_r²SCAN": [{"change": "¹³C in place of ¹²C at C#1", "wavenumber_cm⁻¹": 992, "shift_cm⁻¹": -21.3}, {"change": "¹⁸O in place of ¹⁶O at O#5", "wavenumber_cm⁻¹": 987, "shift_cm⁻¹": -25.3}], "by_method_cm⁻¹": {"r²SCAN": 1013, "HSE06": 1023, "PBEsol": 988, "RPBE": 982}, "methods'_range_as_%_of_their_mean": 4.2}], "light_atoms_in_r²SCAN": [{"atom": "C#1", "neighbours_Å": {"O#2": 1.345, "Si#3": 1.812, "Si#4": 1.824}, "principal_axes": [{"axis": "-0.49 -0.69 -0.53", "force_constant_eV/Å²": 45.5, "own_wavenumber_cm⁻¹": 1015, "quartiles_cm⁻¹": [500, 1220, 1300]}, {"axis": "0.43 -0.72 0.54", "force_constant_eV/Å²": 39.4, "own_wavenumber_cm⁻¹": 945, "quartiles_cm⁻¹": [1010, 1010, 1040]}, {"axis": "0.76 -0.03 -0.65", "force_constant_eV/Å²": 7.57, "own_wavenumber_cm⁻¹": 414, "quartiles_cm⁻¹": [350, 450, 470]}]}], "bonds_by_method_Å": {"C#1–O#2": {"r²SCAN": 1.345, "HSE06": 1.332, "PBEsol": 1.337, "RPBE": 1.347}}, "host_crystal": {"primitive_cell_Å": ["4.9192 0.0000 0.0000", "-2.4596 4.2602 0.0000", "0.0000 0.0000 5.4160"], "supercell_matrices": {"72 sites": [[-1, -2, -1], [1, 2, -1], [2, 0, -1]]}}, "run_times": ["r²SCAN relaxation, force constants and local modes, in VASP, in the small cell (73 atoms): 4,291 s on 16 vCPUs (AMD EPYC).", "HSE06 relaxation and displacements, in VASP, in the small cell (73 atoms): 2,934 s on 32 vCPUs (Intel Xeon).", "PBEsol relaxation and displacements, in VASP, in the small cell (73 atoms): 1,098 s on 16 vCPUs (AMD EPYC).", "RPBE relaxation and displacements, in VASP, in the small cell (73 atoms): 1,023 s on 16 vCPUs (AMD EPYC).", "r²SCAN single point at another spin, in VASP, in the small cell (73 atoms): 114 s on 16 vCPUs (AMD EPYC)."]}